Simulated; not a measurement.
{"series": "Thermal ALD from Co(EtCp)2 and Si2Cl6 and then H2", "what_changes": "the film or its face", "about": "These values are gathered from the members' own records, and the series may have further members that aren't given here. A pair of members is compared in the methods that have both. The methods disagree on it if two put it in opposite orders, each by more than any stated margin, and it's otherwise too close to tell if one is within that margin. Signs are counted likewise. A percentage is null where the mean size is within the margin. Agreement between methods doesn't show that they're right.", "quantities": [{"quantity": "the lowest temperature at which the precursor by itself goes on depositing its metal, or a carbide, nitride, oxide or phosphide of it, in K", "methods_and_checks": ["Our own mean-field simulations of thermal ALD on one face of the film, every 25 °C from 50 to 650 °C, with rate constants from plane-wave DFT: rev-vdW-DF2's structures and vibrations, and each functional's single points. Doses are 10 Pa of the precursor for 2 s and 100 Pa of each co-reactant for 10 s. optB88-vdW is close kin to rev-vdW-DF2, and RPBE has no dispersion, which can give a molecule a false barrier to landing. The model has only the film's own surface and buries free carbon only where a quantity says so, so it can miss the decomposition that ends a real window. It assumes that by-products never return, so that an uphill cycle can run, that a dose of Si or B limits itself, and that just one layer of a compound film can react in a cycle, and mixes freely. It also assumes that H and a co-reactant's own species don't crowd the precursor's, though in DFT's layers they do. Many windows rest on that, so a note gives rev-vdW-DF2's value with shared crowding where it differs. Each cycle has its own list of steps, whose choice can change a carbon-bearing precursor's growth hundreds of times, and decide whether there is any. A full layer can jam, since a step's products need their whole size in it, which can give a false lack of growth. Growth can be very sensitive to those sizes: making one residue 7% smaller cut one cycle's a hundredfold, and giving fragments that differ only in H their own sizes, in place of one, moved some onsets by over 200 K, in several functionals alike. Growth counts as the film's where it's near its composition, the precursor doesn't go on depositing with its residues, and no one foreign solid stays favoured, with over one atom a nm² of its foreign elements on the face, through all the doses (in unlimited growth, the precursor's) of the last cycle, or of most of the last ones where they swing. One usually is after some dose, so a real film may be impure. Growth doesn't count as self-limited where a longer dose of the precursor, or of a co-reactant with Al or Zn, was found to raise the deposit steeply, to several layers. All four functionals put every checked deposition from a halide, a carbonyl or RuO4 too far uphill, by about half of its enthalpy's mean size, so a lack of growth, or etching, may be false even where they agree. This model missed our pass mark against published processes (70% of each outcome right, and temperatures within 50 K, better than guessing their median and 75% in order). So did an earlier version, whose cases guided its changes. It ran at its own doses, on flat faces, and is fitted to no case, but wasn't built blind to any. Growth counted, self-limited or not, at any temperature that the paper tried, unless one foreign solid stayed favoured. The figures are rev-vdW-DF2's. Its new cases are too few for a pass. Of 6 processes that grew the metal, it grew it in 3, but all of those are just old cases with one more dose. In 6 that grew an oxide or a nitride, it grew no metal, but nothing else either. For 7 precursors, its temperatures of decomposition were a mean 219 K from the published ones (42% of the absolute temperature; +162 K with its sign), or 120 K (23%; +40 K) if their carbon can become graphite, against 85 K for guessing their median. Many of the published ones are only upper bounds, and one is disputed. On the old cases, which are no test of the changes, it grew the metal in 19 of the 24 that did (RPBE in 4, and rev-vdW-DF2 in 2 if every adsorbate crowds every other), and wrongly in 3 of the 11 that didn't. It was off by 78 K (16%; +58 K) in 18 lowest reported temperatures of growth, against 47 K for guessing, and by 267 K (50%; +255 K) in 8 of decomposition, or 126 K (24%; +37 K) with graphite, against 86 K. Temperatures outside 50 to 650 °C count as those ends, and without graphite 9 of the 15 precursors didn't decompose below 650 °C. Most of the processes that grew the metal burn the ligands of Ru, Rh or Ir, and none confirms the model's growth from a chloride, or of a silicide or an aluminide. The model also missed our pass mark on published processes for Co, Cu, Ni, Pt, W and four nitrides, with no silicide or aluminide among them. They were listed beforehand, but the model was then changed after runs on closely related cycles, and a few weren't calculated. In rev-vdW-DF2 it grew the metal in 13 of 15 that did (7 if every adsorbate crowds every other, and 4 in RPBE), though two of those were only a Cu precursor's own decomposition. The count stayed at 13 until more of nitrogen's steps were added, which made it 14, but that came after these results had been seen, so the gain is no test. It grew the metal in just 2 of 12 more that had been set aside as poorer tests. It grew a conducting nitride in 2 of 10 that did, and only from 450 °C. Of 28 that gave an oxide, another nitride or nothing, it wrongly grew the conductor in 11 (4 with that crowding), and nothing in 14. With O₂ or O₃ as the only co-reactant, all 12 processes of Co, Cu, Ni and W really gave oxides, but it gave the metal in 7. It was off by a mean 122 K (23% of the absolute temperature; +89 K with its sign) in 11 lowest reported temperatures of growth, most of all on the nitrides, against 79 K for guessing their median. In 11 temperatures of decomposition, many only bounds and none on Cu or Ni, it was off by 264 K (51%; +264 K), or 135 K (26%; +84 K) with graphite, against 66 K. Those figures count as 650 °C the 2 that didn't grow below that, and the 7 that didn't decompose (1 with graphite)."], "members": [{"member": "CoSi₂(110)", "note": "No temperature can be given in rev-vdW-DF2, r²SCAN+rVV10 and RPBE. Any metal from the precursor by itself grows at this compound face's rates, though it would soon cover the face, so such growth may be false. The precursor's carbon has no sink in the model's main runs, so any that stays shuts the face, and limits the growth by assumption. A lack of deposition by the precursor alone, or a window's upper end, is therefore no sign that it's stable. In the other limit, if its carbon can also become graphite with no barrier, which may be too easy, the precursor alone first goes on depositing at 400 °C in rev-vdW-DF2. Only bare C atoms and chains become graphite, so any other fragments can jam the face, and delay that by over 100 K.", "optB88-vdW": 798.0}, {"member": "CoSi₂(111)", "note": "No temperature can be given in RPBE. With shared crowding, 698 K. Any metal from the precursor by itself grows at this compound face's rates, though it would soon cover the face, so such growth may be false. The precursor's carbon has no sink in the model's main runs, so any that stays shuts the face, and limits the growth by assumption. A lack of deposition by the precursor alone, or a window's upper end, is therefore no sign that it's stable. In the other limit, if its carbon can also become graphite with no barrier, which may be too easy, the precursor alone first goes on depositing at 350 °C in rev-vdW-DF2. Only bare C atoms and chains become graphite, so any other fragments can jam the face, and delay that by over 100 K.", "rev-vdW-DF2": 723.0, "r²SCAN+rVV10": 873.0, "optB88-vdW": 648.0}]}, {"quantity": "the lowest temperature at which one dose of the precursor by itself leaves a C atom a nm² in broken ligands, in K", "methods_and_checks": ["Our own mean-field simulations of thermal ALD on one face of the film, every 25 °C from 50 to 650 °C, with rate constants from plane-wave DFT: rev-vdW-DF2's structures and vibrations, and each functional's single points. Doses are 10 Pa of the precursor for 2 s and 100 Pa of each co-reactant for 10 s. optB88-vdW is close kin to rev-vdW-DF2, and RPBE has no dispersion, which can give a molecule a false barrier to landing. The model has only the film's own surface and buries free carbon only where a quantity says so, so it can miss the decomposition that ends a real window. It assumes that by-products never return, so that an uphill cycle can run, that a dose of Si or B limits itself, and that just one layer of a compound film can react in a cycle, and mixes freely. It also assumes that H and a co-reactant's own species don't crowd the precursor's, though in DFT's layers they do. Many windows rest on that, so a note gives rev-vdW-DF2's value with shared crowding where it differs. Each cycle has its own list of steps, whose choice can change a carbon-bearing precursor's growth hundreds of times, and decide whether there is any. A full layer can jam, since a step's products need their whole size in it, which can give a false lack of growth. Growth can be very sensitive to those sizes: making one residue 7% smaller cut one cycle's a hundredfold, and giving fragments that differ only in H their own sizes, in place of one, moved some onsets by over 200 K, in several functionals alike. Growth counts as the film's where it's near its composition, the precursor doesn't go on depositing with its residues, and no one foreign solid stays favoured, with over one atom a nm² of its foreign elements on the face, through all the doses (in unlimited growth, the precursor's) of the last cycle, or of most of the last ones where they swing. One usually is after some dose, so a real film may be impure. Growth doesn't count as self-limited where a longer dose of the precursor, or of a co-reactant with Al or Zn, was found to raise the deposit steeply, to several layers. All four functionals put every checked deposition from a halide, a carbonyl or RuO4 too far uphill, by about half of its enthalpy's mean size, so a lack of growth, or etching, may be false even where they agree. This model missed our pass mark against published processes (70% of each outcome right, and temperatures within 50 K, better than guessing their median and 75% in order). So did an earlier version, whose cases guided its changes. It ran at its own doses, on flat faces, and is fitted to no case, but wasn't built blind to any. Growth counted, self-limited or not, at any temperature that the paper tried, unless one foreign solid stayed favoured. The figures are rev-vdW-DF2's. Its new cases are too few for a pass. Of 6 processes that grew the metal, it grew it in 3, but all of those are just old cases with one more dose. In 6 that grew an oxide or a nitride, it grew no metal, but nothing else either. For 7 precursors, its temperatures of decomposition were a mean 219 K from the published ones (42% of the absolute temperature; +162 K with its sign), or 120 K (23%; +40 K) if their carbon can become graphite, against 85 K for guessing their median. Many of the published ones are only upper bounds, and one is disputed. On the old cases, which are no test of the changes, it grew the metal in 19 of the 24 that did (RPBE in 4, and rev-vdW-DF2 in 2 if every adsorbate crowds every other), and wrongly in 3 of the 11 that didn't. It was off by 78 K (16%; +58 K) in 18 lowest reported temperatures of growth, against 47 K for guessing, and by 267 K (50%; +255 K) in 8 of decomposition, or 126 K (24%; +37 K) with graphite, against 86 K. Temperatures outside 50 to 650 °C count as those ends, and without graphite 9 of the 15 precursors didn't decompose below 650 °C. Most of the processes that grew the metal burn the ligands of Ru, Rh or Ir, and none confirms the model's growth from a chloride, or of a silicide or an aluminide. The model also missed our pass mark on published processes for Co, Cu, Ni, Pt, W and four nitrides, with no silicide or aluminide among them. They were listed beforehand, but the model was then changed after runs on closely related cycles, and a few weren't calculated. In rev-vdW-DF2 it grew the metal in 13 of 15 that did (7 if every adsorbate crowds every other, and 4 in RPBE), though two of those were only a Cu precursor's own decomposition. The count stayed at 13 until more of nitrogen's steps were added, which made it 14, but that came after these results had been seen, so the gain is no test. It grew the metal in just 2 of 12 more that had been set aside as poorer tests. It grew a conducting nitride in 2 of 10 that did, and only from 450 °C. Of 28 that gave an oxide, another nitride or nothing, it wrongly grew the conductor in 11 (4 with that crowding), and nothing in 14. With O₂ or O₃ as the only co-reactant, all 12 processes of Co, Cu, Ni and W really gave oxides, but it gave the metal in 7. It was off by a mean 122 K (23% of the absolute temperature; +89 K with its sign) in 11 lowest reported temperatures of growth, most of all on the nitrides, against 79 K for guessing their median. In 11 temperatures of decomposition, many only bounds and none on Cu or Ni, it was off by 264 K (51%; +264 K), or 135 K (26%; +84 K) with graphite, against 66 K. Those figures count as 650 °C the 2 that didn't grow below that, and the 7 that didn't decompose (1 with graphite)."], "members": [{"member": "CoSi₂(110)", "note": "None up to 923 K in RPBE. Perhaps lower in rev-vdW-DF2, r²SCAN+rVV10 and optB88-vdW. Any metal from the precursor by itself grows at this compound face's rates, though it would soon cover the face, so such growth may be false. The precursor's carbon has no sink in the model's main runs, so any that stays shuts the face, and limits the growth by assumption. A lack of deposition by the precursor alone, or a window's upper end, is therefore no sign that it's stable. In the other limit, if its carbon can also become graphite with no barrier, which may be too easy, the precursor alone first goes on depositing at 400 °C in rev-vdW-DF2. Only bare C atoms and chains become graphite, so any other fragments can jam the face, and delay that by over 100 K.", "rev-vdW-DF2": 323.0, "r²SCAN+rVV10": 323.0, "optB88-vdW": 323.0}, {"member": "CoSi₂(111)", "note": "None up to 923 K in RPBE. Any metal from the precursor by itself grows at this compound face's rates, though it would soon cover the face, so such growth may be false. The precursor's carbon has no sink in the model's main runs, so any that stays shuts the face, and limits the growth by assumption. A lack of deposition by the precursor alone, or a window's upper end, is therefore no sign that it's stable. In the other limit, if its carbon can also become graphite with no barrier, which may be too easy, the precursor alone first goes on depositing at 350 °C in rev-vdW-DF2. Only bare C atoms and chains become graphite, so any other fragments can jam the face, and delay that by over 100 K.", "rev-vdW-DF2": 398.0, "r²SCAN+rVV10": 423.0, "optB88-vdW": 423.0}], "agreement": {"margin": 25.0, "all methods": {"on_each_member's_sign": {"agree": 2, "disagree": 0}, "on_each_pair's_order": {"agree": 1, "disagree": 0}}, "r²SCAN+rVV10 against rev-vdW-DF2": {"on_each_member's_sign": {"agree": 2, "disagree": 0}, "on_each_pair's_order": {"agree": 1, "disagree": 0}, "mean_difference": 12.5, "mean_absolute_difference_as_percent_of_the_mean_size": 3.5, "mean_absolute_difference_in_changes_between_members_as_percent_of_their_mean_size": 33.3}, "optB88-vdW against rev-vdW-DF2": {"on_each_member's_sign": {"agree": 2, "disagree": 0}, "on_each_pair's_order": {"agree": 1, "disagree": 0}, "mean_difference": 12.5, "mean_absolute_difference_as_percent_of_the_mean_size": 3.5, "mean_absolute_difference_in_changes_between_members_as_percent_of_their_mean_size": 33.3}}}, {"quantity": "the lowest temperature at which the precursor by itself goes on depositing if its carbon can also become graphite with no barrier, in K", "methods_and_checks": ["Our own mean-field simulations of thermal ALD on one face of the film, every 25 °C from 50 to 650 °C, with rate constants from plane-wave DFT: rev-vdW-DF2's structures and vibrations, and each functional's single points. Doses are 10 Pa of the precursor for 2 s and 100 Pa of each co-reactant for 10 s. optB88-vdW is close kin to rev-vdW-DF2, and RPBE has no dispersion, which can give a molecule a false barrier to landing. The model has only the film's own surface and buries free carbon only where a quantity says so, so it can miss the decomposition that ends a real window. It assumes that by-products never return, so that an uphill cycle can run, that a dose of Si or B limits itself, and that just one layer of a compound film can react in a cycle, and mixes freely. It also assumes that H and a co-reactant's own species don't crowd the precursor's, though in DFT's layers they do. Many windows rest on that, so a note gives rev-vdW-DF2's value with shared crowding where it differs. Each cycle has its own list of steps, whose choice can change a carbon-bearing precursor's growth hundreds of times, and decide whether there is any. A full layer can jam, since a step's products need their whole size in it, which can give a false lack of growth. Growth can be very sensitive to those sizes: making one residue 7% smaller cut one cycle's a hundredfold, and giving fragments that differ only in H their own sizes, in place of one, moved some onsets by over 200 K, in several functionals alike. Growth counts as the film's where it's near its composition, the precursor doesn't go on depositing with its residues, and no one foreign solid stays favoured, with over one atom a nm² of its foreign elements on the face, through all the doses (in unlimited growth, the precursor's) of the last cycle, or of most of the last ones where they swing. One usually is after some dose, so a real film may be impure. Growth doesn't count as self-limited where a longer dose of the precursor, or of a co-reactant with Al or Zn, was found to raise the deposit steeply, to several layers. All four functionals put every checked deposition from a halide, a carbonyl or RuO4 too far uphill, by about half of its enthalpy's mean size, so a lack of growth, or etching, may be false even where they agree. This model missed our pass mark against published processes (70% of each outcome right, and temperatures within 50 K, better than guessing their median and 75% in order). So did an earlier version, whose cases guided its changes. It ran at its own doses, on flat faces, and is fitted to no case, but wasn't built blind to any. Growth counted, self-limited or not, at any temperature that the paper tried, unless one foreign solid stayed favoured. The figures are rev-vdW-DF2's. Its new cases are too few for a pass. Of 6 processes that grew the metal, it grew it in 3, but all of those are just old cases with one more dose. In 6 that grew an oxide or a nitride, it grew no metal, but nothing else either. For 7 precursors, its temperatures of decomposition were a mean 219 K from the published ones (42% of the absolute temperature; +162 K with its sign), or 120 K (23%; +40 K) if their carbon can become graphite, against 85 K for guessing their median. Many of the published ones are only upper bounds, and one is disputed. On the old cases, which are no test of the changes, it grew the metal in 19 of the 24 that did (RPBE in 4, and rev-vdW-DF2 in 2 if every adsorbate crowds every other), and wrongly in 3 of the 11 that didn't. It was off by 78 K (16%; +58 K) in 18 lowest reported temperatures of growth, against 47 K for guessing, and by 267 K (50%; +255 K) in 8 of decomposition, or 126 K (24%; +37 K) with graphite, against 86 K. Temperatures outside 50 to 650 °C count as those ends, and without graphite 9 of the 15 precursors didn't decompose below 650 °C. Most of the processes that grew the metal burn the ligands of Ru, Rh or Ir, and none confirms the model's growth from a chloride, or of a silicide or an aluminide. The model also missed our pass mark on published processes for Co, Cu, Ni, Pt, W and four nitrides, with no silicide or aluminide among them. They were listed beforehand, but the model was then changed after runs on closely related cycles, and a few weren't calculated. In rev-vdW-DF2 it grew the metal in 13 of 15 that did (7 if every adsorbate crowds every other, and 4 in RPBE), though two of those were only a Cu precursor's own decomposition. The count stayed at 13 until more of nitrogen's steps were added, which made it 14, but that came after these results had been seen, so the gain is no test. It grew the metal in just 2 of 12 more that had been set aside as poorer tests. It grew a conducting nitride in 2 of 10 that did, and only from 450 °C. Of 28 that gave an oxide, another nitride or nothing, it wrongly grew the conductor in 11 (4 with that crowding), and nothing in 14. With O₂ or O₃ as the only co-reactant, all 12 processes of Co, Cu, Ni and W really gave oxides, but it gave the metal in 7. It was off by a mean 122 K (23% of the absolute temperature; +89 K with its sign) in 11 lowest reported temperatures of growth, most of all on the nitrides, against 79 K for guessing their median. In 11 temperatures of decomposition, many only bounds and none on Cu or Ni, it was off by 264 K (51%; +264 K), or 135 K (26%; +84 K) with graphite, against 66 K. Those figures count as 650 °C the 2 that didn't grow below that, and the 7 that didn't decompose (1 with graphite)."], "members": [{"member": "CoSi₂(110)", "note": "No temperature can be given in RPBE. With shared crowding, none. Any metal from the precursor by itself grows at this compound face's rates, though it would soon cover the face, so such growth may be false. The precursor's carbon has no sink in the model's main runs, so any that stays shuts the face, and limits the growth by assumption. A lack of deposition by the precursor alone, or a window's upper end, is therefore no sign that it's stable. In the other limit, if its carbon can also become graphite with no barrier, which may be too easy, the precursor alone first goes on depositing at 400 °C in rev-vdW-DF2. Only bare C atoms and chains become graphite, so any other fragments can jam the face, and delay that by over 100 K.", "rev-vdW-DF2": 673.0, "r²SCAN+rVV10": 648.0, "optB88-vdW": 698.0}, {"member": "CoSi₂(111)", "note": "No temperature can be given in RPBE. With shared crowding, none. Any metal from the precursor by itself grows at this compound face's rates, though it would soon cover the face, so such growth may be false. The precursor's carbon has no sink in the model's main runs, so any that stays shuts the face, and limits the growth by assumption. A lack of deposition by the precursor alone, or a window's upper end, is therefore no sign that it's stable. In the other limit, if its carbon can also become graphite with no barrier, which may be too easy, the precursor alone first goes on depositing at 350 °C in rev-vdW-DF2. Only bare C atoms and chains become graphite, so any other fragments can jam the face, and delay that by over 100 K.", "rev-vdW-DF2": 623.0, "r²SCAN+rVV10": 623.0, "optB88-vdW": 573.0}], "agreement": {"margin": 25.0, "all methods": {"on_each_member's_sign": {"agree": 2, "disagree": 0}, "on_each_pair's_order": {"agree": 0, "disagree": 0, "too_close_to_tell": 1}}, "r²SCAN+rVV10 against rev-vdW-DF2": {"on_each_member's_sign": {"agree": 2, "disagree": 0}, "on_each_pair's_order": {"agree": 0, "disagree": 0, "too_close_to_tell": 1}, "mean_difference": -12.5, "mean_absolute_difference_as_percent_of_the_mean_size": 1.9, "mean_absolute_difference_in_changes_between_members_as_percent_of_their_mean_size": 50.0}, "optB88-vdW against rev-vdW-DF2": {"on_each_member's_sign": {"agree": 2, "disagree": 0}, "on_each_pair's_order": {"agree": 1, "disagree": 0}, "mean_difference": -12.5, "mean_absolute_difference_as_percent_of_the_mean_size": 5.8, "mean_absolute_difference_in_changes_between_members_as_percent_of_their_mean_size": 150.0}}}, {"quantity": "the width of the film's window of self-limited growth up to 400 °C, in K (25 for each temperature in it)", "methods_and_checks": ["Our own mean-field simulations of thermal ALD on one face of the film, every 25 °C from 50 to 650 °C, with rate constants from plane-wave DFT: rev-vdW-DF2's structures and vibrations, and each functional's single points. Doses are 10 Pa of the precursor for 2 s and 100 Pa of each co-reactant for 10 s. optB88-vdW is close kin to rev-vdW-DF2, and RPBE has no dispersion, which can give a molecule a false barrier to landing. The model has only the film's own surface and buries free carbon only where a quantity says so, so it can miss the decomposition that ends a real window. It assumes that by-products never return, so that an uphill cycle can run, that a dose of Si or B limits itself, and that just one layer of a compound film can react in a cycle, and mixes freely. It also assumes that H and a co-reactant's own species don't crowd the precursor's, though in DFT's layers they do. Many windows rest on that, so a note gives rev-vdW-DF2's value with shared crowding where it differs. Each cycle has its own list of steps, whose choice can change a carbon-bearing precursor's growth hundreds of times, and decide whether there is any. A full layer can jam, since a step's products need their whole size in it, which can give a false lack of growth. Growth can be very sensitive to those sizes: making one residue 7% smaller cut one cycle's a hundredfold, and giving fragments that differ only in H their own sizes, in place of one, moved some onsets by over 200 K, in several functionals alike. Growth counts as the film's where it's near its composition, the precursor doesn't go on depositing with its residues, and no one foreign solid stays favoured, with over one atom a nm² of its foreign elements on the face, through all the doses (in unlimited growth, the precursor's) of the last cycle, or of most of the last ones where they swing. One usually is after some dose, so a real film may be impure. Growth doesn't count as self-limited where a longer dose of the precursor, or of a co-reactant with Al or Zn, was found to raise the deposit steeply, to several layers. All four functionals put every checked deposition from a halide, a carbonyl or RuO4 too far uphill, by about half of its enthalpy's mean size, so a lack of growth, or etching, may be false even where they agree. This model missed our pass mark against published processes (70% of each outcome right, and temperatures within 50 K, better than guessing their median and 75% in order). So did an earlier version, whose cases guided its changes. It ran at its own doses, on flat faces, and is fitted to no case, but wasn't built blind to any. Growth counted, self-limited or not, at any temperature that the paper tried, unless one foreign solid stayed favoured. The figures are rev-vdW-DF2's. Its new cases are too few for a pass. Of 6 processes that grew the metal, it grew it in 3, but all of those are just old cases with one more dose. In 6 that grew an oxide or a nitride, it grew no metal, but nothing else either. For 7 precursors, its temperatures of decomposition were a mean 219 K from the published ones (42% of the absolute temperature; +162 K with its sign), or 120 K (23%; +40 K) if their carbon can become graphite, against 85 K for guessing their median. Many of the published ones are only upper bounds, and one is disputed. On the old cases, which are no test of the changes, it grew the metal in 19 of the 24 that did (RPBE in 4, and rev-vdW-DF2 in 2 if every adsorbate crowds every other), and wrongly in 3 of the 11 that didn't. It was off by 78 K (16%; +58 K) in 18 lowest reported temperatures of growth, against 47 K for guessing, and by 267 K (50%; +255 K) in 8 of decomposition, or 126 K (24%; +37 K) with graphite, against 86 K. Temperatures outside 50 to 650 °C count as those ends, and without graphite 9 of the 15 precursors didn't decompose below 650 °C. Most of the processes that grew the metal burn the ligands of Ru, Rh or Ir, and none confirms the model's growth from a chloride, or of a silicide or an aluminide. The model also missed our pass mark on published processes for Co, Cu, Ni, Pt, W and four nitrides, with no silicide or aluminide among them. They were listed beforehand, but the model was then changed after runs on closely related cycles, and a few weren't calculated. In rev-vdW-DF2 it grew the metal in 13 of 15 that did (7 if every adsorbate crowds every other, and 4 in RPBE), though two of those were only a Cu precursor's own decomposition. The count stayed at 13 until more of nitrogen's steps were added, which made it 14, but that came after these results had been seen, so the gain is no test. It grew the metal in just 2 of 12 more that had been set aside as poorer tests. It grew a conducting nitride in 2 of 10 that did, and only from 450 °C. Of 28 that gave an oxide, another nitride or nothing, it wrongly grew the conductor in 11 (4 with that crowding), and nothing in 14. With O₂ or O₃ as the only co-reactant, all 12 processes of Co, Cu, Ni and W really gave oxides, but it gave the metal in 7. It was off by a mean 122 K (23% of the absolute temperature; +89 K with its sign) in 11 lowest reported temperatures of growth, most of all on the nitrides, against 79 K for guessing their median. In 11 temperatures of decomposition, many only bounds and none on Cu or Ni, it was off by 264 K (51%; +264 K), or 135 K (26%; +84 K) with graphite, against 66 K. Those figures count as 650 °C the 2 that didn't grow below that, and the 7 that didn't decompose (1 with graphite)."], "members": [{"member": "CoSi₂(110)", "note": "Any metal from the precursor by itself grows at this compound face's rates, though it would soon cover the face, so such growth may be false. The precursor's carbon has no sink in the model's main runs, so any that stays shuts the face, and limits the growth by assumption. A lack of deposition by the precursor alone, or a window's upper end, is therefore no sign that it's stable. In the other limit, if its carbon can also become graphite with no barrier, which may be too easy, the precursor alone first goes on depositing at 400 °C in rev-vdW-DF2. Only bare C atoms and chains become graphite, so any other fragments can jam the face, and delay that by over 100 K.", "rev-vdW-DF2": 0.0, "r²SCAN+rVV10": 0.0, "optB88-vdW": 0.0, "RPBE": 0.0}, {"member": "CoSi₂(111)", "note": "Any metal from the precursor by itself grows at this compound face's rates, though it would soon cover the face, so such growth may be false. The precursor's carbon has no sink in the model's main runs, so any that stays shuts the face, and limits the growth by assumption. A lack of deposition by the precursor alone, or a window's upper end, is therefore no sign that it's stable. In the other limit, if its carbon can also become graphite with no barrier, which may be too easy, the precursor alone first goes on depositing at 350 °C in rev-vdW-DF2. Only bare C atoms and chains become graphite, so any other fragments can jam the face, and delay that by over 100 K. Growth counts as self-limited at 325 to 450 °C in optB88-vdW, though it's unlimited at a lower temperature. Only thresholds tell the two apart, so it may still rise in step with the dose.", "rev-vdW-DF2": 0.0, "r²SCAN+rVV10": 0.0, "optB88-vdW": 0.0, "RPBE": 0.0}], "agreement": {"margin": 25.0, "all methods but RPBE": {"on_each_member's_sign": {"agree": 0, "disagree": 0, "too_close_to_tell": 2}, "on_each_pair's_order": {"agree": 0, "disagree": 0, "too_close_to_tell": 1}}, "all methods": {"on_each_member's_sign": {"agree": 0, "disagree": 0, "too_close_to_tell": 2}, "on_each_pair's_order": {"agree": 0, "disagree": 0, "too_close_to_tell": 1}}, "r²SCAN+rVV10 against rev-vdW-DF2": {"on_each_member's_sign": {"agree": 0, "disagree": 0, "too_close_to_tell": 2}, "on_each_pair's_order": {"agree": 0, "disagree": 0, "too_close_to_tell": 1}, "mean_difference": 0.0, "mean_absolute_difference_as_percent_of_the_mean_size": null, "mean_absolute_difference_in_changes_between_members_as_percent_of_their_mean_size": null}, "optB88-vdW against rev-vdW-DF2": {"on_each_member's_sign": {"agree": 0, "disagree": 0, "too_close_to_tell": 2}, "on_each_pair's_order": {"agree": 0, "disagree": 0, "too_close_to_tell": 1}, "mean_difference": 0.0, "mean_absolute_difference_as_percent_of_the_mean_size": null, "mean_absolute_difference_in_changes_between_members_as_percent_of_their_mean_size": null}, "RPBE against rev-vdW-DF2": {"on_each_member's_sign": {"agree": 0, "disagree": 0, "too_close_to_tell": 2}, "on_each_pair's_order": {"agree": 0, "disagree": 0, "too_close_to_tell": 1}, "mean_difference": 0.0, "mean_absolute_difference_as_percent_of_the_mean_size": null, "mean_absolute_difference_in_changes_between_members_as_percent_of_their_mean_size": null}}}]}